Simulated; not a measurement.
{"property": "ideal tensile strength", "host": "RuSi", "host_structure": "B2", "load": "tension along [1 1 0]", "series": ["Ideal strengths of B2 RuSi", "The ideal strength of B2 crystals in tension along [1 1 0]"], "definition": "The crystal is stretched along [1 1 0], which is z, with its atoms and the other five stresses relaxed. The x axis is along [0 0 1]. The ideal strength is the first peak of the true stress against the engineering strain, along a path that keeps the cell's periodicity and the symmetry that the load leaves. It is an upper bound for a crystal with no defects, and real ones usually fail far below it.", "method": "r²SCAN, PBEsol and RPBE each relaxed the crystal and followed its own path, in VASP 6.6.1 (a patched build), in a cell of 2 atoms with 6,750 k-points and Methfessel–Paxton smearing of 0.2 eV. All values are from plane waves to 600 eV and the PAW datasets Ru_sv_GW and Si. Stresses were corrected for the basis's Pulay stress. An optimiser of ours relaxed whatever the load's symmetry leaves free, until what was left should change the stress by about 1% or 0.02 GPa, though a point, even the peak, can be some 6% high where the crystal is about to give way. The highest point was then nudged, within that symmetry, and relaxed again more tightly. A fall of under 2% or 0.12 GPa isn't counted as a peak. The peak is the highest calculated point, so its strain can be off by half a step, and its stress can be about 2% low. The runs had no spin, and at the highest stress a start from parallel moments found no lower state. r²SCAN's path was tested near its highest stress, and further back if it was unstable there. The test took the phonons by finite displacements (Phonopy), at the 16 wavevectors of a supercell of 32 atoms with 216 k-points, and long waves in every direction from the elastic constants under that stress. It misses instabilities at other wavevectors, and any that has healed by that strain. Wavevectors are in the conventional cell's reciprocal vectors. A long wave's stiffness isn't given where a phonon at Γ is imaginary. There is no spin–orbit coupling, zero-point motion or temperature.", "known_errors": "On the cases calculated so far, the main method missed its check against published measurements, most of them taken from abstracts or at second hand: the limit in tension should be at least the strength of the best whiskers, nanowires and sheets, and was 2.4 times that at the median of 31 axes. But it was over 10% below in 5, mostly fcc metals along [1 1 0], whose measurements are themselves doubtful. Over all, the order was right in 84% of the pairs whose measurements differ by over 30%. In a sample of cases, a finer k-mesh with less smearing moved most peaks by under 1%, but several metals' by up to 7%. Where a curve pauses, the mesh can also decide whether that pause counts as the first peak, and so change the value severalfold. Single points in a second code, our DFT code, on the same structures gave most peak stresses within 2%, and all over 1 GPa within 6%. A metal's first slope is less certain than its peak. ", "peak_stress_GPa": {"r2SCAN": 32.5, "PBEsol": 34.6, "RPBE": 28.7}, "agreement": "The methods span 5.9 GPa, or 18% of their mean size.", "strain_at_the_peak_percent": {"r2SCAN": 22.5, "PBEsol": 25.0, "RPBE": 25.0}, "how_the_path_ends": {"r2SCAN, PBEsol and RPBE": "The stress passes through a smooth peak."}, "earlier_instability": "In r²SCAN the path becomes unstable at about 6.6% strain and 16.1 GPa, which is 50% of its highest stress, by a soft phonon at Γ. Beyond that the crystal would leave this path. It may fail there, or turn into a less symmetric form that carries more, which wasn't followed.", "peak_stress_over_modulus_under_this_load_r2SCAN": 0.135, "unstrained_crystal": {"space_group": "Pm-3m (221)", "conventional_cell_to_which_the_indices_refer": {"r2SCAN": {"a_ang": 2.913}, "PBEsol": {"a_ang": 2.911}, "RPBE": {"a_ang": 2.948}}, "modulus_under_this_load_from_the_elastic_constants_r2SCAN_GPa": 241, "the_same_from_a_parabola_through_the_path's_first_three_points_r2SCAN_GPa": 229, "structure_r2SCAN": {"cell_ang": [[0.0, 2.06, 2.06], [0.0, -2.06, 2.06], [2.913, 0.0, 0.0]], "atoms_ang": ["Ru 0.000 0.000 0.000", "Si 1.457 0.000 2.060"]}}, "path_r2SCAN": {"columns": ["strain_percent", "stress_GPa", "energy_meV_per_atom", "volume_change_percent", "strain_along_x_percent", "strain_along_y_percent", "the_Ru–Si_bond_that_stretches_most_ang"], "rows": ["0.0 | 0.0 | 0.0 | 0.0 | 0.0 | 0.0 | 2.523", "1.0 | 2.37 | 0.9 | 0.3 | -0.1 | -0.6 | 2.539", "2.5 | 6.18 | 5.7 | 0.9 | -0.2 | -1.3 | 2.563", "5.0 | 12.5 | 23.3 | 2.1 | -0.4 | -2.4 | 2.604", "7.5 | 18.2 | 51.9 | 3.5 | -0.5 | -3.3 | 2.646", "10.0 | 23.0 | 90.1 | 5.0 | -0.6 | -4.0 | 2.689", "12.5 | 26.5 | 135.6 | 6.5 | -0.7 | -4.6 | 2.732", "15.0 | 29.1 | 186.3 | 8.1 | -0.8 | -5.2 | 2.775", "17.5 | 30.9 | 240.6 | 9.8 | -0.9 | -5.7 | 2.818", "20.0 | 32.1 | 297.2 | 11.6 | -0.9 | -6.1 | 2.862", "22.5 | 32.5 | 355.0 | 13.4 | -1.0 | -6.5 | 2.907", "25.0 | 32.4 | 412.8 | 15.2 | -1.0 | -6.9 | 2.951", "27.5 | 31.9 | 469.9 | 17.1 | -1.1 | -7.2 | 2.996", "30.0 | 31.2 | 525.7 | 19.0 | -1.0 | -7.5 | 3.041"]}, "tests_of_stability_r2SCAN": {"columns": ["strain_percent", "lowest_phonon", "stiffness_of_the_softest_long_wave_GPa"], "rows": ["5.0 | 2.98 THz at q = (0, 0, 0.5) | 66.0", "7.5 | 2.38i THz at Γ | –", "12.5 | 5.56i THz at Γ | –", "20.0 | 7.29i THz at Γ | –"]}, "path_PBEsol_strain_percent_and_stress_GPa": "0.0 -0.03; 1.0 2.42; 2.5 6.3; 5.0 12.7; 7.5 18.5; 10.0 23.4; 12.5 27.2; 15.0 30.1; 17.5 32.2; 20.0 33.6; 22.5 34.4; 25.0 34.6; 27.5 34.4; 30.0 33.9; 32.5 33.2", "path_RPBE_strain_percent_and_stress_GPa": "0.0 0.01; 1.0 2.07; 2.5 5.31; 5.0 10.6; 7.5 15.6; 10.0 19.8; 12.5 22.9; 15.0 25.3; 17.5 27.0; 20.0 28.1; 22.5 28.7; 25.0 28.7; 27.5 28.4; 30.0 27.9", "at_the_highest_stress_r2SCAN": {"space_group": "Cmmm (65)", "stresses_xx_yy_zz_yz_xz_xy_GPa_tension_positive": [-0.01, 0.02, 32.5, 0.0, 0.0, 0.0], "bonds_in_the_cell_with_their_lengths_unstrained_and_here_ang": ["4 Ru–Si: 2.52 to 2.91", "2 Ru–Ru: 2.91 to 3.17", "2 Si–Si: 2.91 to 3.17", "1 Ru–Ru: 2.91 to 2.88", "1 Si–Si: 2.91 to 2.88", "4 Ru–Si: 2.52 to 2.41"], "structure": {"cell_ang": [[0.0, 1.926, 2.523], [0.0, -1.926, 2.523], [2.885, 0.0, 0.0]], "atoms_ang": ["Ru 0.000 0.000 0.000", "Si 1.442 0.000 2.523"]}}, "run_times": ["r²SCAN relaxation of the crystal, in VASP (2 atoms): 210 s on 16 vCPUs (AMD EPYC).", "r²SCAN relaxations along the path, in VASP (2 atoms): 1,062 s on 16 vCPUs (AMD EPYC).", "r²SCAN single point at the peak, and a trial of moments, in VASP (2 atoms): 241 s on 16 vCPUs (AMD EPYC).", "r²SCAN phonons and stiffness of the unstrained crystal, in VASP (32 atoms): 1,200 s on 32 vCPUs (AMD EPYC).", "r²SCAN phonons and stiffness of the strained crystal, in VASP, 4 runs (32 atoms): 3,717 to 4,835 s each on 32 vCPUs (AMD EPYC).", "PBEsol relaxation of the crystal, in VASP (2 atoms): 18 s on 16 vCPUs (AMD EPYC).", "PBEsol relaxations along the path, in VASP (2 atoms): 606 s on 16 vCPUs (AMD EPYC).", "RPBE relaxation of the crystal, in VASP (2 atoms): 32 s on 16 vCPUs (AMD EPYC).", "RPBE relaxations along the path, in VASP (2 atoms): 577 s on 16 vCPUs (Intel Xeon)."]}